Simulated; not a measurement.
{"material": "P3₁21 GeO₂(10-10) on P6₃/mmc MoSe₂(0001)", "family": "junctions of semiconductors and insulators", "design": {"substrate": "MoSe2", "film": "GeO2 P3_121", "fit": 1}, "method": "One abrupt interface between two stoichiometric slabs in vacuum, at 0 K, with the film strained to the substrate. Indices are on the axes of each space group's standard setting. Each crystal was relaxed beforehand in r²SCAN+rVV10 in VASP. The learned potential PET-MAD ranked its faces and endings, and with D3 chose the arrangement, and but for magnetic metals and some other magnets set the film's thinning and inner displacements and each slab's far face, which DFT holds as they are. r²SCAN+rVV10 in our DFT code (PAW, 480 eV, dipole correction) relaxed up to 6 Å on each side of the interface, and the same atoms of each slab alone, for up to three pairs of endings. The values are those of the pair whose joined cell has the lowest energy in that DFT, once their unlike far faces are allowed for. The joined cells have the same atoms, and what one far face costs more than another is taken from single points of the same method, on slabs as wide as one repeat of the ending, which have those far faces, as the potential relaxed them, under the same top. Band edges are those of the unstrained bulk crystals in HSE06, plus any spin–orbit shift, lined up by the atoms' potentials in each slab's middle, and followed to the interface along any field there. The spin–orbit shifts of MoSe₂ and GeO₂ are from r²SCAN in VASP.", "check_against_measurements": {"summary": "The valence offsets were compared with published measurements on 103 pairs, whatever face was measured, and the conduction offsets on 40, many of them derived from measured gaps. They were 0.91 and 0.93 eV off (root mean square). Half of the valence offsets were within 0.38 eV, but 19 missed by over 1 eV, and the worst by 3.9 eV. Sorted afterwards, those with a face that is said to be made neutral by a partly filled plane, or with a warning of a field, did no better than predicting no change, and those with a gap of over 6 eV were about 1.2 eV off. The work and the dipole are unchecked. About a fifth of the library was added after this comparison: most of its magnets, ordered alloys and semimetals, every crystal of over 24 atoms, and those with Pr, Nd or a noble gas.", "properties": {"valence offset": {"bar": "missed, with a mean error in a change of 0.92 eV, against a bar of 0.35 and 1.76 for predicting no change", "least_change_taken_as_resolved": "0.95 eV"}, "conduction offset": {"bar": "missed, with a mean error in a change of 0.70 eV, against a bar of 0.35 and 1.42 for predicting no change", "least_change_taken_as_resolved": "0.95 eV"}}}, "warnings": ["Nothing tests how far the two crystals would react in time, or whether this interface could be grown. Other faces, endings or oxygen contents can give very different values."], "caution": "Some of these results are doubtful; see the notes after them.", "substrate": {"formula": "MoSe2", "space_group": "P6_3/mmc", "lattice_lengths_A": [3.31, 3.31, 13.126], "face": "(0001)", "cells_in_the_ending": 1, "outer_planes_before_relaxing": "Se, Mo at 1.7 Å", "on_the_relaxed_bare_face": "each element's outermost atom lies at a depth of 0.0 Å for Se and 1.7 Å for Mo", "hse06_gap_eV": 1.39, "r2scan_rvv10_gap_without_spin_orbit_coupling_eV": 1.0, "spin_orbit_coupling_included": true, "bare_ionisation_energy_eV": 5.4, "bare_electron_affinity_eV": 4.01}, "film": {"formula": "GeO2", "space_group": "P3_121", "lattice_lengths_A": [4.927, 4.927, 5.651], "face": "(10-10)", "cells_in_the_ending": 1, "outer_planes_before_relaxing": "O, Ge at 0.4 Å, O at 0.7 Å, O at 1.7 Å", "on_the_relaxed_bare_face": "each element's outermost atom lies at a depth of 0.0 Å for O and 0.9 Å for Ge", "note": "The lattice lengths are the unstrained crystal's, and the bare levels the strained film's.", "hse06_gap_eV": 5.43, "r2scan_rvv10_gap_without_spin_orbit_coupling_eV": 4.14, "spin_orbit_coupling_included": true, "bare_ionisation_energy_eV": 9.66, "bare_electron_affinity_eV": 4.23}, "fit": "2 cells of GeO₂(10-10) on 6 of MoSe₂(0001), with [0001] along [1-100], in 56.9 Å² and 162 atoms; the film is strained by +1.5% and +0.8% in the plane and −0.6% along its normal", "values": {"valence_offset_eV": -4.21, "conduction_offset_eV": -0.17, "work_of_separation_J_per_m2": 0.26, "shortest_distance_across_A": 3.23, "interface_dipole_eV": 0.05, "alignment": "staggered (type II), with the lower conduction edge in GeO₂ and the higher valence edge in MoSe₂"}, "standard_errors": {}, "definitions": {"valence_offset_eV": "The film's valence edge less the substrate's.", "conduction_offset_eV": "The film's conduction edge less the substrate's.", "work_of_separation_J_per_m2": "The energy to part the interface into two relaxed slabs, with the film still strained.", "shortest_distance_across_A": "The shortest distance between an atom of the substrate and one of the film.", "interface_dipole_eV": "How far joining raises the film's levels against the substrate's, from where a common vacuum level puts them."}, "search": ["the learned potential PET-MAD, with D3's dispersion, relaxed 32 placings of 2 pairs of endings, and has a work of separation of 0.39 J/m² for this one", "MoSe₂ ends, before relaxing and in one cell of its face, in Se, Mo at 1.7 Å", "GeO₂ ends, before relaxing and in one cell of its face, in O, Ge at 0.4 Å, O at 0.7 Å, O at 1.7 Å", "GeO₂ is chiral, and the search may have laid it in either hand"], "other_endings": null, "bonding": "shortest distance across 3.23 Å (O–Se, the film's atom first); contacts within 1.17 times their covalent radii and 0.7 Å of both atoms' shortest: none", "structure": {"cell_A": [[0.0, 5.733, 0.0], [-9.93, 0.0, 0.0], [0.0, 0.0, 60.48]], "symbols": "Se Mo Se Se Mo Se Se Mo Se Se Mo Se Se Mo Se Se Mo Se Se Mo Se Se Mo Se Se Mo Se Se Mo Se Se Mo Se Se Mo Se Se Mo Se Se Mo Se Se Mo Se Se Mo Se Se Mo Se Se Mo Se Se Mo Se Se Mo Se Se Mo Se Se Mo Se Se Mo Se Se Mo Se O O Ge Ge O O O Ge O O O Ge Ge O O O Ge O O O Ge Ge O O O Ge O O O Ge Ge O O O Ge O O O Ge Ge O O O Ge O O O Ge Ge O O O Ge O O O Ge Ge O O O Ge O O O Ge Ge O O O Ge O O O Ge Ge O O O Ge O O O Ge Ge O O O Ge O", "substrate_atoms": 72, "positions_from_the_learned_potential_A": [[-4.96, 0.96, 7.36], [-6.62, 1.91, 9.01], [-4.96, 0.95, 10.66], [-6.62, 1.91, 13.94], [-4.96, 0.96, 15.6], [-6.62, 1.91, 17.26], [-4.96, 0.96, 20.51], [-6.62, 1.91, 22.17], [-4.96, 0.96, 23.83], [-6.63, 1.94, 27.09], [-4.98, 0.98, 28.74], [-6.64, 1.94, 30.38], [-6.62, 3.82, 7.36], [-8.27, 4.78, 9.01], [-6.62, 3.82, 10.66], [-8.27, 4.78, 13.94], [-6.62, 3.82, 15.6], [-8.27, 4.78, 17.26], [-6.62, 3.82, 20.51], [-8.27, 4.78, 22.17], [-6.62, 3.82, 23.83], [-8.29, 4.8, 27.09], [-6.63, 3.85, 28.74], [-8.29, 4.8, 30.41], [-1.65, 0.96, 7.36], [-3.31, 1.91, 9.01], [-1.65, 0.95, 10.66], [-3.31, 1.91, 13.94], [-1.66, 0.96, 15.6], [-3.31, 1.91, 17.26], [-1.66, 0.96, 20.51], [-3.31, 1.91, 22.17], [-1.66, 0.96, 23.83], [-3.32, 1.93, 27.09], [-1.67, 0.98, 28.75], [-3.33, 1.94, 30.41], [-3.31, 3.82, 7.36], [-4.96, 4.78, 9.01], [-3.31, 3.82, 10.66], [-4.96, 4.78, 13.94], [-3.31, 3.82, 15.6], [-4.96, 4.78, 17.26], [-3.31, 3.82, 20.51], [-4.96, 4.78, 22.17], [-3.31, 3.82, 23.83], [-4.98, 4.8, 27.09], [-3.33, 3.84, 28.74], [-4.98, 4.8, 30.39], [-8.27, 0.96, 7.36], [-9.93, 1.91, 9.01], [-8.27, 0.95, 10.66], [0.0, 1.91, 13.94], [-8.27, 0.96, 15.6], [0.0, 1.91, 17.26], [-8.27, 0.96, 20.51], [0.0, 1.91, 22.17], [-8.27, 0.96, 23.83], [-0.02, 1.94, 27.1], [-8.29, 0.98, 28.74], [-0.01, 1.93, 30.4], [-9.93, 3.82, 7.36], [-1.65, 4.78, 9.01], [-9.93, 3.82, 10.66], [-1.66, 4.78, 13.94], [0.0, 3.82, 15.6], [-1.66, 4.78, 17.26], [0.0, 3.82, 20.51], [-1.66, 4.78, 22.17], [0.0, 3.82, 23.83], [-1.67, 4.8, 27.1], [-0.02, 3.84, 28.75], [-1.68, 4.8, 30.39], [-0.01, 5.57, 53.12], [-0.98, 2.48, 52.05], [-2.32, 2.76, 51.0], [-0.22, 0.88, 51.9], [-3.44, 1.32, 50.98], [-3.18, 4.25, 51.35], [-1.02, 0.4, 50.32], [-2.64, 5.5, 50.24], [-1.71, 3.38, 49.45], [-3.42, 5.43, 48.68], [-4.27, 2.39, 48.2], [-0.96, 2.91, 47.95], [-3.42, 1.01, 47.52], [-1.79, 1.55, 47.25], [-1.06, 4.34, 46.96], [-4.05, 0.51, 45.97], [-0.05, 4.82, 45.62], [-4.05, 3.4, 45.27], [-1.05, 5.31, 44.28], [-1.79, 2.37, 43.99], [-3.42, 2.91, 43.72], [-0.94, 1.01, 43.28], [-4.27, 1.55, 43.01], [-3.54, 4.34, 42.72], [-1.56, 0.51, 41.73], [-2.53, 4.82, 41.38], [-1.57, 3.4, 41.03], [-3.54, 5.31, 40.04], [-4.27, 2.37, 39.75], [-0.94, 2.91, 39.48], [-3.42, 1.01, 39.04], [-1.79, 1.55, 38.77], [-1.06, 4.34, 38.48], [-4.03, 0.49, 37.48], [-9.9, 4.77, 37.18], [-3.9, 3.35, 37.01], [-0.8, 5.14, 35.69], [-1.61, 2.23, 35.65], [-3.23, 2.86, 35.49], [-0.74, 1.88, 34.15], [-4.04, 1.61, 34.59], [-3.17, 4.31, 34.46], [-1.34, 0.52, 33.24], [-1.5, 4.76, 34.15], [-0.84, 3.4, 33.24], [-4.97, 5.57, 53.12], [-5.94, 2.48, 52.05], [-7.28, 2.76, 51.0], [-5.18, 0.88, 51.9], [-8.41, 1.32, 50.98], [-8.15, 4.25, 51.35], [-5.98, 0.4, 50.32], [-7.6, 5.5, 50.24], [-6.67, 3.38, 49.45], [-8.38, 5.43, 48.68], [-9.24, 2.39, 48.2], [-5.92, 2.91, 47.95], [-8.39, 1.01, 47.52], [-6.75, 1.55, 47.25], [-6.02, 4.34, 46.96], [-9.01, 0.51, 45.97], [-5.01, 4.82, 45.62], [-9.02, 3.4, 45.27], [-6.02, 5.31, 44.28], [-6.75, 2.37, 43.99], [-8.39, 2.91, 43.72], [-5.91, 1.01, 43.28], [-9.24, 1.55, 43.01], [-8.5, 4.34, 42.72], [-6.53, 0.51, 41.73], [-7.5, 4.82, 41.38], [-6.54, 3.4, 41.03], [-8.5, 5.31, 40.04], [-9.24, 2.37, 39.75], [-5.91, 2.91, 39.48], [-8.39, 1.01, 39.04], [-6.75, 1.55, 38.77], [-6.02, 4.34, 38.48], [-9.0, 0.49, 37.48], [-4.94, 4.77, 37.18], [-8.87, 3.35, 37.0], [-5.76, 5.12, 35.69], [-6.58, 2.22, 35.65], [-8.19, 2.86, 35.49], [-5.7, 1.86, 34.16], [-9.01, 1.61, 34.58], [-8.12, 4.3, 34.46], [-6.28, 0.49, 33.23], [-6.45, 4.74, 34.15], [-5.8, 3.37, 33.24]], "relaxed_positions_A": [[-4.96, 0.96, 7.36], [-6.62, 1.91, 9.01], [-4.96, 0.95, 10.66], [-6.62, 1.91, 13.94], [-4.96, 0.96, 15.6], [-6.62, 1.91, 17.26], [-4.96, 0.96, 20.51], [-6.62, 1.91, 22.17], [-4.96, 0.96, 23.83], [-6.63, 1.93, 27.07], [-4.97, 0.98, 28.73], [-6.63, 1.94, 30.37], [-6.62, 3.82, 7.36], [-8.27, 4.78, 9.01], [-6.62, 3.82, 10.66], [-8.27, 4.78, 13.94], [-6.62, 3.82, 15.6], [-8.27, 4.78, 17.26], [-6.62, 3.82, 20.51], [-8.27, 4.78, 22.17], [-6.62, 3.82, 23.83], [-8.29, 4.8, 27.08], [-6.63, 3.85, 28.73], [-8.28, 4.8, 30.4], [-1.65, 0.96, 7.36], [-3.31, 1.91, 9.01], [-1.65, 0.95, 10.66], [-3.31, 1.91, 13.94], [-1.66, 0.96, 15.6], [-3.31, 1.91, 17.26], [-1.66, 0.96, 20.51], [-3.31, 1.91, 22.17], [-1.66, 0.96, 23.83], [-3.32, 1.93, 27.07], [-1.67, 0.98, 28.74], [-3.32, 1.93, 30.4], [-3.31, 3.82, 7.36], [-4.96, 4.78, 9.01], [-3.31, 3.82, 10.66], [-4.96, 4.78, 13.94], [-3.31, 3.82, 15.6], [-4.96, 4.78, 17.26], [-3.31, 3.82, 20.51], [-4.96, 4.78, 22.17], [-3.31, 3.82, 23.83], [-4.97, 4.8, 27.07], [-3.32, 3.84, 28.73], [-4.97, 4.8, 30.38], [-8.27, 0.96, 7.36], [-9.93, 1.91, 9.01], [-8.27, 0.95, 10.66], [0.0, 1.91, 13.94], [-8.27, 0.96, 15.6], [0.0, 1.91, 17.26], [-8.27, 0.96, 20.51], [0.0, 1.91, 22.17], [-8.27, 0.96, 23.83], [-0.01, 1.93, 27.08], [-8.28, 0.97, 28.73], [-0.0, 1.93, 30.39], [-9.93, 3.82, 7.36], [-1.65, 4.78, 9.01], [-9.93, 3.82, 10.66], [-1.66, 4.78, 13.94], [0.0, 3.82, 15.6], [-1.66, 4.78, 17.26], [0.0, 3.82, 20.51], [-1.66, 4.78, 22.17], [0.0, 3.82, 23.83], [-1.66, 4.8, 27.08], [-0.01, 3.84, 28.74], [-1.67, 4.8, 30.38], [-0.01, 5.57, 53.11], [-0.98, 2.47, 52.04], [-2.32, 2.76, 50.98], [-0.22, 0.88, 51.88], [-3.44, 1.31, 50.97], [-3.18, 4.24, 51.33], [-1.02, 0.39, 50.3], [-2.64, 5.5, 50.23], [-1.71, 3.38, 49.43], [-3.42, 5.43, 48.66], [-4.27, 2.38, 48.18], [-0.96, 2.91, 47.93], [-3.42, 1.0, 47.51], [-1.79, 1.55, 47.24], [-1.06, 4.34, 46.94], [-4.05, 0.5, 45.95], [-0.05, 4.82, 45.6], [-4.05, 3.4, 45.25], [-1.05, 5.31, 44.27], [-1.79, 2.36, 43.97], [-3.42, 2.9, 43.7], [-0.94, 1.0, 43.26], [-4.27, 1.55, 42.99], [-3.54, 4.34, 42.7], [-1.56, 0.5, 41.71], [-2.53, 4.82, 41.36], [-1.57, 3.4, 41.01], [-3.54, 5.31, 40.03], [-4.27, 2.36, 39.73], [-0.94, 2.9, 39.46], [-3.42, 1.0, 39.02], [-1.79, 1.55, 38.75], [-1.06, 4.34, 38.46], [-4.04, 0.48, 37.47], [-9.91, 4.76, 37.15], [-3.89, 3.35, 37.0], [-0.82, 5.14, 35.69], [-1.59, 2.23, 35.65], [-3.22, 2.85, 35.48], [-0.73, 1.89, 34.14], [-4.04, 1.6, 34.6], [-3.16, 4.3, 34.46], [-1.35, 0.53, 33.24], [-1.51, 4.76, 34.12], [-0.81, 3.41, 33.25], [-4.97, 5.57, 53.11], [-5.94, 2.47, 52.04], [-7.28, 2.76, 50.98], [-5.18, 0.88, 51.88], [-8.41, 1.31, 50.97], [-8.15, 4.24, 51.33], [-5.98, 0.39, 50.3], [-7.6, 5.5, 50.23], [-6.67, 3.38, 49.43], [-8.38, 5.43, 48.66], [-9.24, 2.38, 48.18], [-5.92, 2.91, 47.93], [-8.39, 1.0, 47.51], [-6.75, 1.55, 47.24], [-6.02, 4.34, 46.94], [-9.01, 0.5, 45.95], [-5.01, 4.82, 45.6], [-9.02, 3.4, 45.25], [-6.02, 5.31, 44.27], [-6.75, 2.36, 43.97], [-8.39, 2.9, 43.7], [-5.91, 1.0, 43.26], [-9.24, 1.55, 42.99], [-8.5, 4.34, 42.7], [-6.53, 0.5, 41.71], [-7.5, 4.82, 41.36], [-6.54, 3.4, 41.01], [-8.5, 5.31, 40.03], [-9.24, 2.36, 39.73], [-5.91, 2.9, 39.46], [-8.39, 1.0, 39.02], [-6.75, 1.55, 38.75], [-6.02, 4.34, 38.46], [-9.0, 0.48, 37.47], [-4.94, 4.76, 37.15], [-8.87, 3.34, 37.0], [-5.77, 5.13, 35.69], [-6.56, 2.21, 35.66], [-8.18, 2.84, 35.49], [-5.7, 1.86, 34.16], [-9.01, 1.6, 34.59], [-8.12, 4.3, 34.48], [-6.3, 0.5, 33.24], [-6.47, 4.74, 34.13], [-5.78, 3.38, 33.26]], "largest_force_eV_per_A": 0.029}, "notes_on_the_results": {"warnings": ["Alone, the slab of GeO₂ has states deep in its gap, as a face that isn't fully reconstructed does. Its bare levels, the dipole and the work may therefore be far from a real surface's, and so may the line-up where the crystals hardly bond.", "The joined cell has rearranged, moving an atom of Ge in GeO₂ by 1.6 Å, and another search could end elsewhere.", "Alone, the slab of GeO₂ has rearranged, moving an atom of Ge by 1.6 Å, much as in the joined cell. Its bare levels are that slab's, and the work is measured against it.", "The comparison with measurements ranked the pairs of endings by their works of separation less the learned potential's costs of cutting their faces, and wasn't repeated with this ranking."], "why_null": "Values of other_endings that aren't known to be sound are left out."}, "run_times": ["structure search with the learned potential PET-MAD and D3 (162 atoms): 550 s on 16 vCPUs (Intel Xeon).", "r²SCAN+rVV10 potentials and edges of a bulk crystal in our DFT code, 2 runs (6 to 9 atoms): 4 to 5 s each on 16 vCPUs (AMD EPYC).", "HSE06 band edges of a bulk crystal in our DFT code, 2 runs (6 to 9 atoms): 9 s each on 16 vCPUs (AMD EPYC).", "r²SCAN+rVV10 relaxation of a slab in our DFT code, 5 runs (72 to 162 atoms): 54 to 940 s each on 16 vCPUs (AMD EPYC, Intel Xeon).", "r²SCAN+rVV10 single point of a slab in our DFT code, 5 runs (72 to 162 atoms): 32 to 429 s each on 16 vCPUs (AMD EPYC, Intel Xeon).", "r²SCAN+rVV10 single points of two or three slabs that differ in their far faces, for the ranking, in our DFT code (45 to 54 atoms): 55 s on 16 vCPUs (Intel Xeon).", "HSE06 band edges of MoSe₂, at listed points and over the zone, in our DFT code (6 atoms): 13 s on 16 vCPUs (AMD EPYC).", "HSE06 band edges of GeO₂, at listed points and over the zone, in our DFT code (9 atoms): 12 s on 16 vCPUs (Intel Xeon)."]}